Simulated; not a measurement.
{"series": "Wet etching by HF with H₃O⁺, with 3 further water molecules: SiR with three bridges to the cage Si₄(NH)₆", "what_changes": "the group R on the centre", "about": "These values are gathered from the members' own records, and the series may have further members that aren't given here. A pair of members is compared in the methods that have both. The methods disagree on it if two put it in opposite orders, each by more than any stated margin, and it's otherwise too close to tell if one is within that margin. Signs are counted likewise. A percentage is null where the mean size is within the margin. Agreement between methods doesn't show that they're right.", "quantities": [{"quantity": "the free-energy barrier at 25 °C, in kJ/mol, as the largest rise from the separate reactants, their complex or an intermediate", "methods_and_checks": ["Each cluster is a free molecule, whose name gives the bond that breaks after a dash, or as atoms 1 and 2 of its SMILES, and one step's rate isn't a film's etch rate. The functionals' values are def2-TZVPD single points by PySCF 2.15.1, in SMD water unless another continuum is named, on B3LYP-D4's structures, which a learned potential proposed, and with B3LYP-D4's vibrations. Any CCSD(T) is Psi4 1.11's DLPNO, with MP2's correction to the basis limit and ωB97M-V's solvation. The separate reactants are the cluster alone, and the etchant with its waters, each at 1 mol/L but for water, which is pure. Every method's barrier is along the path whose top is the lowest found by ωB97M-V, though it may start from a minimum beside that path, and every method's highest free energy is on that same path, which needn't be the lowest by the other methods. These calculations missed their check against measurements. ωB97M-V's barriers are 13 kJ/mol (17%) off on average for molecules in water, and order 49 of 53 clearly different pairs rightly, but its differences are about as far off as the measured ones are large. Against films' etch rates it's 27 kJ/mol (30%) off for Si, Ge and their compounds, and 44 (54%) too low for metals' oxides. It orders only 24 of 35 clear pairs of films rightly, and wrongly makes nitride faster than silica in dilute HF, and Ge slower than Si in H₂O₂.", "The etchant's parts start together, and the cost of bringing them together from a dilute bath is left out."], "members": [{"member": "Si(NH₂)–NH at a corner of the cage Si₄(NH)₆, whose other corners bear H", "note": "Direct. Its zero leaves out the coming together of HF and H₃O⁺ from a dilute bath, whose free energy is +21 kJ/mol by ωB97M-V at 1 mol/L, from three waters round each.", "ωB97M-V": 13.5, "PBE0-D3(BJ)": 20.0, "r²SCAN-D4": 11.3, "LC-ωPBE-D3(BJ)": 16.1, "ωB97M-V in C-PCM": 19.5}, {"member": "Si(OH)–NH at a corner of the cage Si₄(NH)₆, whose other corners bear H", "note": "Direct. Its zero leaves out the coming together of HF and H₃O⁺ from a dilute bath, whose free energy is +21 kJ/mol by ωB97M-V at 1 mol/L, from three waters round each.", "ωB97M-V": 11.5, "PBE0-D3(BJ)": 22.9, "r²SCAN-D4": 15.3, "LC-ωPBE-D3(BJ)": 14.3, "ωB97M-V in C-PCM": 14.1}, {"member": "SiF–NH at a corner of the cage Si₄(NH)₆, whose other corners bear H", "note": "Associative. Its zero leaves out the coming together of HF and H₃O⁺ from a dilute bath, whose free energy is +21 kJ/mol by ωB97M-V at 1 mol/L, from three waters round each.", "ωB97M-V": 11.8, "PBE0-D3(BJ)": 15.9, "r²SCAN-D4": 10.1, "LC-ωPBE-D3(BJ)": 12.9, "ωB97M-V in C-PCM": 14.9}, {"member": "SiH–NH at a corner of the cage Si₄(NH)₆, whose other corners bear H", "note": "Associative. Its zero leaves out the coming together of HF and H₃O⁺ from a dilute bath, whose free energy is +21 kJ/mol by ωB97M-V at 1 mol/L, from three waters round each.", "ωB97M-V": 0.0, "PBE0-D3(BJ)": 1.2, "r²SCAN-D4": 0.0, "LC-ωPBE-D3(BJ)": 1.5, "ωB97M-V in C-PCM": 0.0}], "agreement": {"margin": 4.0, "all methods": {"on_each_member's_sign": {"agree": 3, "disagree": 0, "too_close_to_tell": 1}, "on_each_pair's_order": {"agree": 3, "disagree": 0, "too_close_to_tell": 3}}, "PBE0-D3(BJ) against ωB97M-V": {"on_each_member's_sign": {"agree": 3, "disagree": 0, "too_close_to_tell": 1}, "on_each_pair's_order": {"agree": 3, "disagree": 0, "too_close_to_tell": 3}, "mean_difference": 5.8, "mean_absolute_difference_as_percent_of_the_mean_size": 63.0, "mean_absolute_difference_in_changes_between_members_as_percent_of_their_mean_size": 80.9}, "r²SCAN-D4 against ωB97M-V": {"on_each_member's_sign": {"agree": 3, "disagree": 0, "too_close_to_tell": 1}, "on_each_pair's_order": {"agree": 3, "disagree": 0, "too_close_to_tell": 3}, "mean_difference": -0.025, "mean_absolute_difference_as_percent_of_the_mean_size": 20.9, "mean_absolute_difference_in_changes_between_members_as_percent_of_their_mean_size": 48.3}, "LC-ωPBE-D3(BJ) against ωB97M-V": {"on_each_member's_sign": {"agree": 3, "disagree": 0, "too_close_to_tell": 1}, "on_each_pair's_order": {"agree": 3, "disagree": 0, "too_close_to_tell": 3}, "mean_difference": 2.0, "mean_absolute_difference_as_percent_of_the_mean_size": 21.7, "mean_absolute_difference_in_changes_between_members_as_percent_of_their_mean_size": 15.2}, "ωB97M-V in C-PCM against ωB97M-V": {"on_each_member's_sign": {"agree": 3, "disagree": 0, "too_close_to_tell": 1}, "on_each_pair's_order": {"agree": 3, "disagree": 0, "too_close_to_tell": 3}, "mean_difference": 2.92, "mean_absolute_difference_as_percent_of_the_mean_size": 31.8, "mean_absolute_difference_in_changes_between_members_as_percent_of_their_mean_size": 45.3}}}, {"quantity": "the path's highest free energy above the separate reactants at 25 °C, in kJ/mol", "methods_and_checks": ["Each cluster is a free molecule, whose name gives the bond that breaks after a dash, or as atoms 1 and 2 of its SMILES, and one step's rate isn't a film's etch rate. The functionals' values are def2-TZVPD single points by PySCF 2.15.1, in SMD water unless another continuum is named, on B3LYP-D4's structures, which a learned potential proposed, and with B3LYP-D4's vibrations. Any CCSD(T) is Psi4 1.11's DLPNO, with MP2's correction to the basis limit and ωB97M-V's solvation. The separate reactants are the cluster alone, and the etchant with its waters, each at 1 mol/L but for water, which is pure. Every method's barrier is along the path whose top is the lowest found by ωB97M-V, though it may start from a minimum beside that path, and every method's highest free energy is on that same path, which needn't be the lowest by the other methods. These calculations missed their check against measurements. ωB97M-V's barriers are 13 kJ/mol (17%) off on average for molecules in water, and order 49 of 53 clearly different pairs rightly, but its differences are about as far off as the measured ones are large. Against films' etch rates it's 27 kJ/mol (30%) off for Si, Ge and their compounds, and 44 (54%) too low for metals' oxides. It orders only 24 of 35 clear pairs of films rightly, and wrongly makes nitride faster than silica in dilute HF, and Ge slower than Si in H₂O₂.", "The etchant's parts start together, and the cost of bringing them together from a dilute bath is left out."], "members": [{"member": "Si(NH₂)–NH at a corner of the cage Si₄(NH)₆, whose other corners bear H", "ωB97M-V": -16.0, "PBE0-D3(BJ)": -17.5, "r²SCAN-D4": -19.5, "LC-ωPBE-D3(BJ)": -20.6, "ωB97M-V in C-PCM": -18.2}, {"member": "Si(OH)–NH at a corner of the cage Si₄(NH)₆, whose other corners bear H", "ωB97M-V": -16.7, "PBE0-D3(BJ)": -13.7, "r²SCAN-D4": -16.9, "LC-ωPBE-D3(BJ)": -19.4, "ωB97M-V in C-PCM": -21.5}, {"member": "SiF–NH at a corner of the cage Si₄(NH)₆, whose other corners bear H", "ωB97M-V": -4.9, "PBE0-D3(BJ)": -4.5, "r²SCAN-D4": -4.8, "LC-ωPBE-D3(BJ)": -6.1, "ωB97M-V in C-PCM": -11.7}, {"member": "SiH–NH at a corner of the cage Si₄(NH)₆, whose other corners bear H", "ωB97M-V": -20.0, "PBE0-D3(BJ)": -27.0, "r²SCAN-D4": -21.2, "LC-ωPBE-D3(BJ)": -26.2, "ωB97M-V in C-PCM": -24.0}], "agreement": {"margin": 4.0, "all methods": {"on_each_member's_sign": {"agree": 4, "disagree": 0}, "on_each_pair's_order": {"agree": 3, "disagree": 0, "too_close_to_tell": 3}}, "PBE0-D3(BJ) against ωB97M-V": {"on_each_member's_sign": {"agree": 4, "disagree": 0}, "on_each_pair's_order": {"agree": 3, "disagree": 0, "too_close_to_tell": 3}, "mean_difference": -1.27, "mean_absolute_difference_as_percent_of_the_mean_size": 20.7, "mean_absolute_difference_in_changes_between_members_as_percent_of_their_mean_size": 69.3}, "r²SCAN-D4 against ωB97M-V": {"on_each_member's_sign": {"agree": 4, "disagree": 0}, "on_each_pair's_order": {"agree": 3, "disagree": 0, "too_close_to_tell": 3}, "mean_difference": -1.2, "mean_absolute_difference_as_percent_of_the_mean_size": 8.7, "mean_absolute_difference_in_changes_between_members_as_percent_of_their_mean_size": 25.7}, "LC-ωPBE-D3(BJ) against ωB97M-V": {"on_each_member's_sign": {"agree": 4, "disagree": 0}, "on_each_pair's_order": {"agree": 3, "disagree": 0, "too_close_to_tell": 3}, "mean_difference": -3.67, "mean_absolute_difference_as_percent_of_the_mean_size": 25.5, "mean_absolute_difference_in_changes_between_members_as_percent_of_their_mean_size": 36.7}, "ωB97M-V in C-PCM against ωB97M-V": {"on_each_member's_sign": {"agree": 4, "disagree": 0}, "on_each_pair's_order": {"agree": 3, "disagree": 0, "too_close_to_tell": 3}, "mean_difference": -4.45, "mean_absolute_difference_as_percent_of_the_mean_size": 30.9, "mean_absolute_difference_in_changes_between_members_as_percent_of_their_mean_size": 31.7}}}]}